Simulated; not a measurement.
{"material": "P-3m1 SnS₂(0001) on Fm-3m CaF₂(111)", "family": "junctions of semiconductors and insulators", "design": {"substrate": "CaF2", "film": "SnS2", "fit": 1}, "method": "One abrupt interface between two stoichiometric slabs in vacuum, at 0 K, with the film strained to the substrate. Indices are on the axes of each space group's standard setting. Each crystal was relaxed beforehand in r²SCAN+rVV10 in VASP. The learned potential PET-MAD ranked its faces and endings, and with D3 chose the arrangement, and but for magnetic metals and some other magnets set the film's thinning and inner displacements and each slab's far face, which DFT holds as they are. r²SCAN+rVV10 in our DFT code (PAW, 480 eV, dipole correction) relaxed up to 6 Å on each side of the interface, and the same atoms of each slab alone, for up to three pairs of endings. The values are those of the pair with the highest work of separation less the cost of its two cuts, which is the potential's less what the bare slabs gain in DFT. Band edges are those of the unstrained bulk crystals in HSE06, plus any spin–orbit shift from r²SCAN in VASP, lined up by the atoms' potentials in each slab's middle, and followed to the interface along any field there.", "check_against_measurements": {"summary": "The valence offsets were compared with published measurements on 103 pairs, whatever face was measured, and the conduction offsets on 40, many of them derived from measured gaps. They were 0.91 and 0.93 eV off (root mean square). Half of the valence offsets were within 0.38 eV, but 19 missed by over 1 eV, and the worst by 3.9 eV. Sorted afterwards, those with a face that is said to be made neutral by a partly filled plane, or with a warning of a field, did no better than predicting no change, and those with a gap of over 6 eV were about 1.2 eV off. The work and the dipole are unchecked. About a fifth of the library was added after this comparison: most of its magnets, ordered alloys and semimetals, every crystal of over 24 atoms, and those with Pr, Nd or a noble gas.", "properties": {"valence offset": {"bar": "missed, with a mean error in a change of 0.92 eV, against a bar of 0.35 and 1.76 for predicting no change", "least_change_taken_as_resolved": "0.95 eV"}, "conduction offset": {"bar": "missed, with a mean error in a change of 0.70 eV, against a bar of 0.35 and 1.42 for predicting no change", "least_change_taken_as_resolved": "0.95 eV"}}}, "known_limit": "Our DFT code often warns that a k-mesh, which is shifted off Γ, lacks the crystal's symmetry. For 107 bulk crystals with that warning, the HSE06 gaps were within 0.1 eV of VASP's. Its effect on the slabs is untested.", "warnings": ["Nothing tests how far the two crystals would react in time, or whether this interface could be grown. Other faces, endings or oxygen contents can give very different values."], "substrate": {"formula": "CaF2", "space_group": "Fm-3m", "lattice_lengths_A": [5.427, 5.427, 5.427], "face": "(111)", "cells_in_the_ending": 1, "outer_planes_before_relaxing": "F, Ca at 0.8 Å, F at 1.6 Å", "on_the_relaxed_bare_face": "each element's outermost atom lies at a depth of 0.0 Å for F and 0.8 Å for Ca", "hse06_gap_eV": 9.49, "r2scan_rvv10_gap_without_spin_orbit_coupling_eV": 7.94, "spin_orbit_coupling_included": false, "bare_ionisation_energy_eV": 9.65, "bare_electron_affinity_eV": 0.16}, "film": {"formula": "SnS2", "space_group": "P-3m1", "lattice_lengths_A": [3.664, 3.664, 5.928], "face": "(0001)", "cells_in_the_ending": 1, "outer_planes_before_relaxing": "S, Sn at 1.5 Å, S at 2.9 Å", "on_the_relaxed_bare_face": "each element's outermost atom lies at a depth of 0.0 Å for S and 1.4 Å for Sn", "note": "The lattice lengths are the unstrained crystal's, and the bare levels the strained film's.", "hse06_gap_eV": 2.28, "r2scan_rvv10_gap_without_spin_orbit_coupling_eV": 1.69, "spin_orbit_coupling_included": true, "bare_ionisation_energy_eV": 7.43, "bare_electron_affinity_eV": 5.15}, "fit": "1 cell of SnS₂(0001) on 1 of CaF₂(111), with [2-1-10] along [10-1], in 12.8 Å² and 30 atoms; the film is strained by +4.7% and +4.7% in the plane and −4.4% along its normal", "values": {"valence_offset_eV": 1.92, "conduction_offset_eV": -5.28, "work_of_separation_J_per_m2": 0.35, "shortest_distance_across_A": 3.22, "interface_dipole_eV": -0.29, "alignment": "straddling (type I), with the lower conduction edge in SnS₂ and the higher valence edge in SnS₂"}, "standard_errors": {}, "definitions": {"valence_offset_eV": "The film's valence edge less the substrate's.", "conduction_offset_eV": "The film's conduction edge less the substrate's.", "work_of_separation_J_per_m2": "The energy to part the interface into two relaxed slabs, with the film still strained.", "shortest_distance_across_A": "The shortest distance between an atom of the substrate and one of the film.", "interface_dipole_eV": "How far joining raises the film's levels against the substrate's, from where a common vacuum level puts them."}, "search": ["the learned potential PET-MAD, with D3's dispersion, relaxed 32 placings, and has a work of separation of 0.37 J/m² for this one", "CaF₂ ends, before relaxing and in one cell of its face, in F, Ca at 0.8 Å, F at 1.6 Å", "SnS₂ ends, before relaxing and in one cell of its face, in S, Sn at 1.5 Å, S at 2.9 Å"], "other_endings": [], "bonding": "shortest distance across 3.22 Å (S–Ca, the film's atom first); contacts within 1.17 times their covalent radii and 0.7 Å of both atoms' shortest: S–Ca 7.8 per nm² at 3.22 Å", "structure": {"cell_A": [[3.837, 0.0, 0.0], [-1.919, 3.323, 0.0], [0.0, 0.0, 53.76]], "symbols": "F Ca F F Ca F F Ca F F Ca F F Ca F F Ca F S Sn S S Sn S S Sn S S Sn S", "substrate_atoms": 18, "positions_from_the_learned_potential_A": [[0.0, 0.0, 7.12], [1.92, 1.11, 7.92], [0.0, 2.22, 8.72], [1.92, 1.11, 10.26], [-0.0, 2.21, 11.04], [1.92, 3.32, 11.83], [0.0, 2.22, 13.4], [0.0, 0.0, 14.18], [1.92, 1.11, 14.97], [0.0, 0.0, 16.53], [1.92, 1.11, 17.32], [0.0, 2.22, 18.1], [1.92, 1.11, 19.67], [-0.0, 2.22, 20.47], [1.92, 3.32, 21.24], [0.0, 2.21, 22.79], [-1.92, 3.32, 23.59], [1.92, 1.1, 24.37], [-0.0, 2.22, 46.64], [1.92, 1.11, 45.24], [-0.0, 0.01, 43.84], [-0.0, 2.22, 40.96], [1.92, 1.11, 39.56], [0.0, 0.0, 38.16], [-0.0, 2.22, 35.3], [1.92, 1.11, 33.9], [0.0, 0.0, 32.5], [-0.0, 2.22, 29.62], [1.92, 1.11, 28.22], [3.83, 0.0, 26.84]], "relaxed_positions_A": [[0.0, 0.0, 7.12], [1.92, 1.11, 7.92], [0.0, 2.22, 8.72], [1.92, 1.11, 10.26], [-0.0, 2.21, 11.04], [1.92, 3.32, 11.83], [0.0, 2.22, 13.4], [0.0, 0.0, 14.18], [1.92, 1.11, 14.97], [0.0, 0.0, 16.53], [1.92, 1.11, 17.32], [0.0, 2.22, 18.1], [1.92, 1.11, 19.67], [-0.0, 2.22, 20.45], [1.92, 3.32, 21.24], [0.0, 2.22, 22.78], [-1.92, 3.32, 23.57], [1.92, 1.11, 24.36], [-0.0, 2.22, 46.63], [1.92, 1.11, 45.23], [-0.0, 0.01, 43.82], [-0.0, 2.22, 40.95], [1.92, 1.11, 39.54], [0.0, 0.0, 38.14], [-0.0, 2.22, 35.28], [1.92, 1.11, 33.88], [0.0, 0.0, 32.48], [0.0, 2.22, 29.58], [1.92, 1.11, 28.18], [3.84, 0.0, 26.79]], "largest_force_eV_per_A": 0.048}, "run_times": ["structure search with the learned potential PET-MAD and D3 (30 atoms): 124 s on 16 vCPUs (AMD EPYC).", "r²SCAN+rVV10 potentials and edges of a bulk crystal in our DFT code, 2 runs (3 atoms): 4 to 9 s each on 16 vCPUs (AMD EPYC, Intel Xeon).", "HSE06 band edges of a bulk crystal in our DFT code, 2 runs (3 atoms): 5 to 7 s each on 16 vCPUs (Intel Xeon).", "r²SCAN+rVV10 relaxation of a slab in our DFT code, 3 runs (12 to 30 atoms): 17 to 80 s each on 16 vCPUs (AMD EPYC).", "r²SCAN+rVV10 single point of a slab in our DFT code, 3 runs (12 to 30 atoms): 12 to 43 s each on 16 vCPUs (AMD EPYC)."]}